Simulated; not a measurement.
{"property": "segregation of a dopant, solute or vacancy to a planar fault", "host": "Ta", "host_structure": "bcc", "fault": "top of the slip by 1/2[1 -1 1] on (1 1 0)", "guest": "In on a site of Ta", "series": ["Guests on sites of Ta at the top of the slip by 1/2[1 -1 1] on (1 1 0) in bcc Ta"], "definition": "A segregation energy is that of the cell with the guest at a site, less that with it at the reference, 10.6 Å from the fault's middle. A negative one means that the fault binds the guest. The crystal has slipped by 0.50 of the vector, where its energy is highest, so a negative one lowers the barrier to slip.", "method": "r²SCAN, with plane waves and PAW, in a fixed periodic cell of 108 sites, in which the faults lie 21 Å apart and the guest 9.3 Å from its images. The learned potential PET-MAD, which knows no charge, relaxed 15 starts, with the guest or its neighbours pushed off each site. r²SCAN relaxed every atom, from each ideal site, keeping each start's symmetry, with each atomic plane's centre held sideways. The plane waves faded out smoothly about a cutoff of 360 eV, with Gaussian smearing of 0.2 eV, and energies are taken to zero width. It was relaxed on 4×3×1 k-points, and its energy is on 7×6×2 (generalised). The DFT code's search for lower electronic states ran on each final structure, on the coarser mesh, and included magnetic ones. PBEsol and RPBE repeated the main sites as single points on r²SCAN's structures, at 300 and 300 eV. The structures were scaled by 0.993 for PBEsol and 1.010 for RPBE, which brings the pure host to that functional's own volume. There is no spin–orbit coupling, and no vibration or temperature. Neighbours are listed out to 3.49 Å, or to 1.22 times the nearest one's distance if that is more.", "known_errors": "These segregation energies haven't been checked against measurements. Wider or longer cells, or denser k-meshes, moved the energies of ten substitutional solutes in nonmagnetic elemental metals by 0.005 eV (5%) on average, and at most by 0.02. Larger cells weren't tried in compounds. A search with three times the starts and no symmetry changed one of 13 cases drawn at random, none of them an interstitial, by over 0.01 eV. That was Ni in TiN, by 0.06, which can leave its site in several directions. A metal's expansion is an estimate, corrected by the finer mesh's stress and a guessed stiffness, and can differ by 0.05 Å from its relaxed structure's.", "segregation_energy_on_the_site_nearest_the_fault's_middle_eV": {"r2SCAN": 0.016, "PBEsol": 0.007, "RPBE": -0.007}, "agreement": "A method is within 0.01 of zero, so the sign is unsure. They span 0.023, or 230% of their mean size.", "sites": [{"height_ang": -1.24, "segregation_energy_eV": {"r2SCAN": 0.016, "PBEsol": 0.007, "RPBE": -0.007}, "r2SCAN": {"without_the_guest": {"neighbours_ang": "6 Ta at 2.863, 2 Ta at 2.870, 2 Ta at 3.305, 2 Ta at 3.312", "bader_charge_e": -0.02}, "neighbours_ang": "2 Ta at 2.906, 1 Ta at 2.928, 2 Ta at 2.936, 1 Ta at 2.939, 1 Ta at 2.949, 1 Ta at 2.958, 1 Ta at 3.241, 1 Ta at 3.247, 1 Ta at 3.275, 1 Ta at 3.286", "move_off_the_site_ang": 0.11, "bader_charge_e": -0.64, "segregation_on_the_coarser_mesh_eV": 0.021}}, {"height_ang": -3.59, "segregation_energy_eV": {"r2SCAN": 0.108, "PBEsol": 0.121, "RPBE": 0.102}, "r2SCAN": {"without_the_guest": {"neighbours_ang": "2 Ta at 2.848, 4 Ta at 2.862, 2 Ta at 2.870, 2 Ta at 3.292, 2 Ta at 3.305, 2 Ta at 3.312", "bader_charge_e": 0.02}, "neighbours_ang": "1 Ta at 2.929, 3 Ta at 2.935, 2 Ta at 2.947, 2 Ta at 2.963, 2 Ta at 3.297, 2 Ta at 3.302, 2 Ta at 3.320", "move_off_the_site_ang": 0.01, "bader_charge_e": -0.61, "segregation_on_the_coarser_mesh_eV": 0.105}}, {"height_ang": -5.91, "segregation_energy_eV": {"r2SCAN": 0.091}, "r2SCAN": {"without_the_guest": {"neighbours_ang": "2 Ta at 2.848, 4 Ta at 2.862, 2 Ta at 2.867, 2 Ta at 3.292, 4 Ta at 3.307", "bader_charge_e": 0.01}, "neighbours_ang": "3 Ta at 2.939, 5 Ta at 2.947, 2 Ta at 3.300, 4 Ta at 3.313", "move_off_the_site_ang": 0.02, "bader_charge_e": -0.64, "segregation_on_the_coarser_mesh_eV": 0.124}}, {"height_ang": -8.25, "segregation_energy_eV": {"r2SCAN": -0.001}, "r2SCAN": {"without_the_guest": {"neighbours_ang": "6 Ta at 2.862, 2 Ta at 2.867, 6 Ta at 3.306", "bader_charge_e": 0.0}, "neighbours_ang": "3 Ta at 2.945, 1 Ta at 2.949, 4 Ta at 2.956, 2 Ta at 3.308, 3 Ta at 3.313, 1 Ta at 3.320", "move_off_the_site_ang": 0.0, "bader_charge_e": -0.65, "segregation_on_the_coarser_mesh_eV": 0.02}}, {"height_ang": -10.59, "role": "the reference", "stands_at_eV": 0.0, "r2SCAN": {"without_the_guest": {"neighbours_ang": "8 Ta at 2.862, 6 Ta at 3.305", "bader_charge_e": 0.0}, "neighbours_ang": "2 Ta at 2.946, 4 Ta at 2.954, 2 Ta at 2.957, 2 Ta at 3.303, 4 Ta at 3.314", "move_off_the_site_ang": 0.0, "bader_charge_e": -0.65}}], "change_in_the_fault's_energy_for_each_percent_of_those_sites_mJ_per_m2": {"about": "It's an estimate for dilute guests spread at random, with no segregation. One part sums the energies on the 6 atomic planes of Ta nearest the fault, and is uncertain by about 0.6, from the reference alone. The other is from the fault's own stress, as each per cent changes the lattice by +0.055%, taken as alike along all axes.", "r2SCAN": 9.6, "its_parts": {"from_the_sites": 8.9, "from_the_lattice": 0.6}}, "relaxation_volume_at_the_reference_from_the_cell's_pressure_r2SCAN_ang3": 3.0, "clean_fault_r2SCAN": {"energy_mJ_per_m2": 765, "expansion_along_the_normal_ang": 0.14, "volume_for_each_site_ang3": 18.17}, "perfect_crystal_r2SCAN": {"space_group": "Im-3m (229)", "unstrained_cell_to_which_the_indices_refer": {"a_ang": 3.305, "b_ang": 3.305, "c_ang": 3.305, "alpha": 90.0, "beta": 90.0, "gamma": 90.0}, "bulk_modulus_at_fixed_shape_and_sites_GPa": 200}, "structures_r2SCAN": {"about": "The atoms are those nearest the guest, in Å from it, with z along the fault's normal.", "cell_ang": [[7.633, -5.397, 0.0], [1.908, 10.794, 0.0], [-1.431, 0.0, 21.175]], "at_a_height_of_-1.24_ang": ["In 0.000 0.000 0.000", "Ta -1.000 -1.383 -2.349", "Ta 0.994 1.398 -2.348", "Ta 0.952 -2.766 0.125", "Ta 2.933 -0.013 0.096", "Ta -0.959 2.774 0.133", "Ta -2.938 0.025 0.095", "Ta 1.432 0.051 2.578", "Ta -1.447 -0.028 2.579", "Ta 1.907 -1.349 -2.246", "Ta -1.912 1.362 -2.243", "Ta -1.912 -2.657 0.098", "Ta 1.905 2.676 0.100", "Ta -0.490 -2.744 2.612", "Ta 0.484 2.754 2.619", "Ta 2.370 -2.654 2.607", "Ta -2.380 2.674 2.612", "Ta -0.003 0.005 -4.593", "Ta -0.001 -4.041 -2.226", "Ta -0.007 4.053 -2.224", "Ta 3.822 1.352 -2.245", "Ta -3.829 -1.340 -2.247", "Ta -3.820 2.703 0.139", "Ta -4.287 0.017 2.605", "Ta -3.338 -2.706 2.592", "Ta 3.338 2.713 2.594", "Ta 0.483 -1.335 4.927", "Ta -0.490 1.344 4.928"], "at_the_reference": ["In 0.000 0.000 0.000", "Ta 2.946 -0.001 -0.002", "Ta -2.946 0.001 0.002", "Ta -0.985 2.783 0.000", "Ta 0.985 -2.783 0.000", "Ta 0.986 1.389 -2.415", "Ta -0.986 -1.389 2.415", "Ta 0.983 1.390 2.417", "Ta -0.983 -1.390 -2.417", "Ta 1.906 2.697 -0.001", "Ta -1.906 -2.697 0.001", "Ta -1.909 1.354 -2.345", "Ta 1.909 -1.354 2.345", "Ta -1.912 1.357 2.344", "Ta 1.912 -1.357 -2.344", "Ta 3.816 -2.699 0.000", "Ta 3.817 1.341 2.342", "Ta -3.817 -1.341 -2.342", "Ta -0.008 4.049 -2.342", "Ta 3.819 1.345 -2.343", "Ta -3.819 -1.345 2.343", "Ta 0.008 -4.049 2.342", "Ta -0.005 4.051 2.341", "Ta 0.005 -4.051 -2.341", "Ta 0.001 0.000 -4.684", "Ta -0.001 0.000 4.684"]}, "run_times": ["r²SCAN relaxation of the perfect crystal, in the DFT code (1 atoms): 18 s on 8 vCPUs (AMD EPYC).", "r²SCAN single points of the perfect crystal, in the DFT code (9 atoms): 131 s on 8 vCPUs (AMD EPYC).", "r²SCAN relaxations and single points along a slip, in the DFT code (9 atoms): 742 s on 16 vCPUs (AMD EPYC).", "a search of a guest's sites and forms on the learned potential PET-MAD (108 atoms): 39 s on 16 vCPUs (AMD EPYC).", "r²SCAN runs of the wide cell without a guest, in the DFT code, 2 runs (108 atoms): 707 to 974 s each on 16 vCPUs (AMD EPYC, Intel Xeon).", "r²SCAN relaxation and single point of a guest at one site, in the DFT code, 4 runs (108 atoms): 1,902 to 2,396 s each on 32 vCPUs (AMD EPYC, AMD EPYC 9755).", "r²SCAN relaxation and single point of a guest at one site, in the DFT code (108 atoms): 3,599 s on 16 vCPUs (Intel Xeon 6975P-C).", "PBEsol search for the perfect crystal's volume, in the DFT code (1 atoms): 7 s on 8 vCPUs (AMD EPYC).", "PBEsol single points on r²SCAN's structures, in the DFT code, 3 runs (108 atoms): 1,421 to 3,791 s each on 16 vCPUs (AMD EPYC 9755, Intel Xeon Platinum 8259CL).", "RPBE search for the perfect crystal's volume, in the DFT code (1 atoms): 6 s on 8 vCPUs (AMD EPYC).", "RPBE single points on r²SCAN's structures, in the DFT code (108 atoms): 1,339 s on 16 vCPUs (Intel Xeon 6975P-C).", "RPBE single points on r²SCAN's structures, in the DFT code, 2 runs (108 atoms): 34 to 35 s each on one H100."]}